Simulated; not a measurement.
{"series": "Core-level shifts of the host's atoms around a guest on a site of B next to C on a site of N in cubic BN", "what_changes": "the guest and the charge, and with them at times the shape or the kind of site", "about": "These values are gathered from the members' own records, and the series may have further members that aren't given here. A pair of members is compared in the methods that have both. The methods disagree on it if two put it in opposite orders, each by more than any stated margin, and it's otherwise too close to tell if one is within that margin. Signs are counted likewise. A percentage is null where the mean size is within the margin. Agreement between methods doesn't show that they're right.", "quantities": [{"quantity": "the B 1s shift of the defect's own B, or else of the one whose bonds it changes most, or if our count of bonds finds none, of the one within 5.5 Å that has the largest initial-state shift, against its own site in the perfect crystal (or, if it's on none, the mean of the sites), in eV", "methods_and_checks": ["Each is a ΔSCF shift in VASP, with a whole core hole, on r²SCAN's structure in a cell of 216 sites, and is positive for a higher binding energy. A small v is a vacancy. This method missed its lab check: r²SCAN's shifts of hosts' atoms were a mean 56% off those measured for the same bonds at surfaces, at interfaces and in films, mostly too large at charged defects and too small at neutral ones, and its shifts of guests were 89% off. That of Si–H in silicon had the wrong sign, and no metal's line was checked. In our test on one pair of gas molecules, the frozen core of this PAW file for B made the B 1s shift 7% larger than all-electron ΔSCF's in PySCF."], "members": [{"member": "Be_B–C_N(0)", "note": "The B is on or near a site of its own, 1.5 Å from the nearest part of the defect, and has 1 C at 1.55 Å and 3 N at 1.55 to 1.61 Å.", "r²SCAN": -0.84, "HSE06": -0.73, "PBEsol": -0.87}, {"member": "C_B–C_N(0)", "note": "The B is on or near a site of its own, 1.6 Å from the nearest part of the defect, and has 3 N at 1.57 to 1.58 Å and 1 C at 1.58 Å.", "r²SCAN": -1.16, "HSE06": -1.17, "PBEsol": -1.1}], "agreement": {"margin": 0.1, "all methods": {"on_each_member's_sign": {"agree": 2, "disagree": 0}, "on_each_pair's_order": {"agree": 1, "disagree": 0}}, "HSE06 against r²SCAN": {"on_each_member's_sign": {"agree": 2, "disagree": 0}, "on_each_pair's_order": {"agree": 1, "disagree": 0}, "mean_difference": 0.05, "mean_absolute_difference_as_percent_of_the_mean_size": 6.0, "mean_absolute_difference_in_changes_between_members_as_percent_of_their_mean_size": 37.5}, "PBEsol against r²SCAN": {"on_each_member's_sign": {"agree": 2, "disagree": 0}, "on_each_pair's_order": {"agree": 1, "disagree": 0}, "mean_difference": 0.015, "mean_absolute_difference_as_percent_of_the_mean_size": 4.5, "mean_absolute_difference_in_changes_between_members_as_percent_of_their_mean_size": 28.1}}}]}